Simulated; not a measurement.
{"material": "Pnma MoO₃(100) on F-43m CdSe(110)", "family": "junctions of semiconductors and insulators", "design": {"substrate": "CdSe F-43m", "film": "MoO3", "fit": 1}, "method": "One abrupt interface between two stoichiometric slabs in vacuum, at 0 K, with the film strained to the substrate. Indices are on the axes of each space group's standard setting. Each crystal was relaxed beforehand in r²SCAN+rVV10 in VASP. The learned potential PET-MAD ranked its faces and endings, and with D3 chose the arrangement, and but for magnetic metals and some other magnets set the film's thinning and inner displacements and each slab's far face, which DFT holds as they are. r²SCAN+rVV10 in our DFT code (PAW, 480 eV, dipole correction) relaxed up to 6 Å on each side of the interface, and the same atoms of each slab alone, for up to three pairs of endings. The values are those of the pair with the highest work of separation less the cost of its two cuts, which is the potential's less what the bare slabs gain in DFT. Band edges are those of the unstrained bulk crystals in HSE06, plus any spin–orbit shift from r²SCAN in VASP, lined up by the atoms' potentials in each slab's middle, and followed to the interface along any field there.", "check_against_measurements": {"summary": "The valence offsets were compared with published measurements on 103 pairs, whatever face was measured, and the conduction offsets on 40, many of them derived from measured gaps. They were 0.91 and 0.93 eV off (root mean square). Half of the valence offsets were within 0.38 eV, but 19 missed by over 1 eV, and the worst by 3.9 eV. Sorted afterwards, those with a face that is said to be made neutral by a partly filled plane, or with a warning of a field, did no better than predicting no change, and those with a gap of over 6 eV were about 1.2 eV off. The work and the dipole are unchecked. About a fifth of the library was added after this comparison: most of its magnets, ordered alloys and semimetals, every crystal of over 24 atoms, and those with Pr, Nd or a noble gas.", "properties": {"valence offset": {"bar": "missed, with a mean error in a change of 0.92 eV, against a bar of 0.35 and 1.76 for predicting no change", "least_change_taken_as_resolved": "0.95 eV"}, "conduction offset": {"bar": "missed, with a mean error in a change of 0.70 eV, against a bar of 0.35 and 1.42 for predicting no change", "least_change_taken_as_resolved": "0.95 eV"}}}, "known_limit": "Our DFT code often warns that a k-mesh, which is shifted off Γ, lacks the crystal's symmetry. For 107 bulk crystals with that warning, the HSE06 gaps were within 0.1 eV of VASP's. Its effect on the slabs is untested.", "warnings": ["Nothing tests how far the two crystals would react in time, or whether this interface could be grown. Other faces, endings or oxygen contents can give very different values."], "caution": "Some of these results are doubtful; see the notes after them.", "substrate": {"formula": "CdSe", "space_group": "F-43m", "lattice_lengths_A": [6.111, 6.111, 6.111], "face": "(110)", "cells_in_the_ending": 1, "outer_planes_before_relaxing": "CdSe, CdSe at 2.2 Å", "on_the_relaxed_bare_face": "each element's outermost atom lies at a depth of 0.0 Å for Se and 0.7 Å for Cd", "hse06_gap_eV": 1.39, "r2scan_rvv10_gap_without_spin_orbit_coupling_eV": 1.01, "spin_orbit_coupling_included": true, "bare_ionisation_energy_eV": 6.19, "bare_electron_affinity_eV": 4.79}, "film": {"formula": "MoO3", "space_group": "Pnma", "lattice_lengths_A": [13.616, 3.687, 3.901], "face": "(100)", "cells_in_the_ending": 1, "outer_planes_before_relaxing": "O, MoO at 1.8 Å, O at 2.2 Å", "on_the_relaxed_bare_face": "each element's outermost atom lies at a depth of 0.0 Å for O and 1.6 Å for Mo", "note": "The lattice lengths are the unstrained crystal's, and the bare levels the strained film's.", "hse06_gap_eV": 3.2, "r2scan_rvv10_gap_without_spin_orbit_coupling_eV": 2.25, "spin_orbit_coupling_included": true, "bare_ionisation_energy_eV": 9.57, "bare_electron_affinity_eV": 6.37}, "fit": "6 cells of MoO₃(100) on 3 of CdSe(110), with [001] along [1-1-2], in 79.2 Å² and 210 atoms; the film is strained by −4.1% and −4.3% in the plane and +5.4% along its normal", "values": {"valence_offset_eV": -2.45, "conduction_offset_eV": -0.64, "work_of_separation_J_per_m2": 0.23, "shortest_distance_across_A": 2.77, "interface_dipole_eV": 0.94, "alignment": "staggered (type II), with the lower conduction edge in MoO₃ and the higher valence edge in CdSe"}, "standard_errors": {}, "definitions": {"valence_offset_eV": "The film's valence edge less the substrate's.", "conduction_offset_eV": "The film's conduction edge less the substrate's.", "work_of_separation_J_per_m2": "The energy to part the interface into two relaxed slabs, with the film still strained.", "shortest_distance_across_A": "The shortest distance between an atom of the substrate and one of the film.", "interface_dipole_eV": "How far joining raises the film's levels against the substrate's, from where a common vacuum level puts them."}, "search": ["the learned potential PET-MAD, with D3's dispersion, relaxed 32 placings, and has a work of separation of 0.33 J/m² for this one", "CdSe ends, before relaxing and in one cell of its face, in CdSe, CdSe at 2.2 Å", "MoO₃ ends, before relaxing and in one cell of its face, in O, MoO at 1.8 Å, O at 2.2 Å"], "other_endings": [], "bonding": "shortest distance across 2.77 Å (O–Cd, the film's atom first); contacts within 1.17 times their covalent radii and 0.7 Å of both atoms' shortest: none", "structure": {"cell_A": [[4.321, 6.111, 0.0], [-8.642, 6.111, 0.0], [0.0, 0.0, 60.48]], "symbols": "Cd Se Cd Se Cd Se Cd Se Cd Se Cd Se Cd Se Cd Se Cd Se Cd Se Cd Se Cd Se Cd Se Cd Se Cd Se Cd Se Cd Se Cd Se Cd Se Cd Se Cd Se Cd Se Cd Se Cd Se Cd Se Cd Se Cd Se Cd Se Cd Se Cd Se Cd Se Cd Se Cd Se O Mo O O O O Mo O O Mo O O O O Mo O O Mo O O O O Mo O O Mo O O O O Mo O O Mo O O O O Mo O O Mo O O O O Mo O O Mo O O O O Mo O O Mo O O O O Mo O O Mo O O O O Mo O O Mo O O O O Mo O O Mo O O O O Mo O O Mo O O O O Mo O O Mo O O O O Mo O O Mo O O O O Mo O O Mo O O O O Mo O O Mo O O O O Mo O O Mo O O O O Mo O O Mo O O O O Mo O", "substrate_atoms": 66, "positions_from_the_learned_potential_A": [[-4.32, 6.59, 8.39], [-2.15, 7.8, 7.66], [-2.16, 9.18, 9.88], [-4.32, 10.71, 10.05], [-4.32, 6.15, 12.21], [-2.16, 7.68, 12.12], [-2.16, 9.17, 14.32], [-4.32, 10.69, 14.32], [-4.32, 6.11, 16.48], [-2.16, 7.64, 16.48], [-2.16, 9.17, 18.64], [-4.32, 10.69, 18.64], [-4.32, 6.11, 20.8], [-2.16, 7.64, 20.8], [-2.16, 9.17, 22.96], [-4.32, 10.69, 22.96], [-4.31, 6.09, 25.15], [-2.17, 7.65, 25.11], [-2.2, 9.09, 27.39], [-4.29, 10.72, 27.3], [-4.32, 6.34, 29.09], [-2.16, 7.64, 29.52], [0.0, 0.48, 8.39], [-6.48, 7.8, 7.66], [2.17, 3.07, 9.88], [0.0, 4.6, 10.05], [0.01, 0.04, 12.21], [-6.48, 7.68, 12.12], [2.16, 3.06, 14.32], [-0.0, 4.58, 14.32], [0.0, 0.0, 16.48], [-6.48, 7.64, 16.48], [2.16, 3.06, 18.64], [-0.0, 4.58, 18.64], [-0.0, 0.0, 20.8], [-6.48, 7.64, 20.8], [2.16, 3.06, 22.96], [-0.0, 4.58, 22.96], [-8.62, 6.11, 25.14], [-6.46, 7.64, 25.09], [-6.42, 9.15, 27.31], [0.05, 4.57, 27.24], [0.02, 0.41, 29.15], [-6.39, 7.78, 29.48], [0.0, 6.59, 8.39], [-2.15, 1.69, 7.66], [-2.16, 3.07, 9.88], [-4.32, 4.6, 10.05], [0.01, 6.15, 12.21], [-2.16, 1.57, 12.12], [-2.16, 3.06, 14.32], [-4.32, 4.58, 14.32], [0.0, 6.11, 16.48], [2.16, 7.64, 16.48], [-2.16, 3.06, 18.64], [-4.32, 4.58, 18.64], [0.0, 6.11, 20.8], [-2.16, 1.53, 20.8], [-2.16, 3.06, 22.96], [-4.32, 4.58, 22.96], [0.01, 6.13, 25.13], [-2.14, 1.54, 25.11], [-2.12, 3.03, 27.36], [-4.33, 4.49, 27.24], [0.06, 6.47, 29.06], [-2.14, 1.71, 29.57], [-3.34, 5.33, 52.82], [-3.3, 5.39, 51.16], [-2.29, 6.82, 50.84], [-4.87, 6.22, 50.52], [-1.23, 8.32, 48.51], [-3.81, 7.74, 48.18], [-2.8, 9.15, 47.86], [-2.75, 9.21, 46.2], [-2.39, 6.67, 45.5], [-2.43, 6.6, 43.84], [-1.26, 8.22, 43.53], [-3.73, 7.81, 43.2], [-2.31, 6.77, 41.32], [-4.79, 6.37, 40.98], [-3.6, 7.98, 40.68], [-3.63, 7.91, 39.01], [-3.27, 5.36, 38.34], [-3.24, 5.42, 36.67], [-2.16, 6.79, 36.34], [-4.76, 6.34, 35.96], [-1.08, 8.44, 33.96], [-3.57, 7.67, 33.29], [-2.71, 9.22, 33.37], [-2.58, 9.65, 31.76], [-1.18, 8.39, 52.82], [-1.14, 8.45, 51.16], [-4.46, 3.76, 50.84], [-2.71, 9.28, 50.52], [-3.39, 5.26, 48.51], [-5.97, 4.68, 48.18], [-4.96, 6.09, 47.86], [-4.91, 6.16, 46.2], [-4.55, 3.61, 45.5], [-4.59, 3.54, 43.84], [-3.42, 5.16, 43.53], [-5.89, 4.75, 43.2], [-4.47, 3.71, 41.32], [-2.63, 9.42, 40.98], [-5.76, 4.92, 40.68], [-5.79, 4.85, 39.01], [-1.11, 8.41, 38.34], [-1.08, 8.49, 36.68], [-4.5, 3.87, 36.38], [-2.68, 9.26, 35.99], [-3.36, 5.22, 34.03], [-6.02, 4.84, 33.9], [-4.91, 6.09, 33.36], [-4.86, 5.82, 31.69], [-6.22, 7.37, 52.82], [-6.18, 7.43, 51.16], [-5.18, 8.85, 50.84], [0.89, 2.15, 50.52], [-4.11, 10.36, 48.51], [1.95, 3.66, 48.18], [2.96, 5.08, 47.86], [3.01, 5.14, 46.2], [-5.27, 8.71, 45.5], [-5.32, 8.63, 43.84], [-4.14, 10.26, 43.53], [2.03, 3.73, 43.2], [-5.19, 8.81, 41.32], [0.98, 2.29, 40.98], [2.17, 3.91, 40.68], [2.13, 3.83, 39.01], [-6.15, 7.39, 38.34], [-6.11, 7.46, 36.68], [-5.1, 8.88, 36.41], [1.02, 2.26, 35.99], [-4.19, 10.19, 34.03], [1.87, 3.81, 33.33], [3.04, 5.12, 33.36], [3.33, 5.39, 31.72], [-4.06, 10.42, 52.82], [-4.02, 10.49, 51.16], [-7.34, 5.8, 50.84], [3.05, 5.21, 50.52], [-6.27, 7.3, 48.51], [-0.21, 0.61, 48.18], [0.8, 2.02, 47.86], [0.85, 2.08, 46.2], [-7.43, 5.65, 45.5], [-7.48, 5.58, 43.84], [-6.3, 7.2, 43.53], [-0.13, 0.68, 43.2], [-7.35, 5.75, 41.32], [3.14, 5.35, 40.98], [0.0, 0.85, 40.68], [-0.03, 0.78, 39.01], [-3.99, 10.45, 38.34], [-3.95, 10.5, 36.68], [-7.27, 5.82, 36.33], [3.08, 5.18, 36.01], [-6.08, 7.51, 33.77], [0.01, 0.52, 33.93], [0.79, 2.01, 33.41], [0.48, 1.96, 31.76], [-0.46, 3.29, 52.82], [-0.42, 3.36, 51.16], [0.59, 4.78, 50.84], [-1.99, 4.19, 50.52], [1.65, 6.28, 48.51], [-0.93, 5.7, 48.18], [0.08, 7.11, 47.86], [0.13, 7.18, 46.2], [0.49, 4.63, 45.5], [0.45, 4.56, 43.84], [1.62, 6.18, 43.53], [-0.85, 5.77, 43.2], [0.57, 4.73, 41.32], [-1.9, 4.33, 40.98], [-0.72, 5.94, 40.68], [-0.75, 5.87, 39.01], [-0.39, 3.32, 38.34], [-0.36, 3.39, 36.68], [0.56, 4.87, 36.34], [-2.0, 4.12, 36.06], [1.79, 6.41, 34.01], [-0.85, 5.74, 33.98], [0.13, 7.08, 33.41], [0.05, 6.82, 31.76], [1.7, 6.35, 52.82], [1.74, 6.41, 51.16], [-1.57, 1.72, 50.84], [0.17, 7.24, 50.52], [-0.51, 3.23, 48.51], [-3.09, 2.64, 48.18], [-2.08, 4.06, 47.86], [-2.03, 4.12, 46.2], [-1.67, 1.58, 45.5], [-1.71, 1.5, 43.84], [-0.54, 3.13, 43.53], [-3.01, 2.72, 43.2], [-1.59, 1.68, 41.32], [0.26, 7.38, 40.98], [-2.88, 2.89, 40.68], [-2.91, 2.81, 39.01], [1.77, 6.37, 38.34], [1.82, 6.44, 36.68], [-1.41, 1.69, 36.38], [0.32, 7.41, 36.02], [-0.52, 3.2, 34.05], [-3.0, 2.68, 33.18], [-2.0, 4.12, 33.32], [-1.72, 4.53, 31.72]], "relaxed_positions_A": [[-4.32, 6.59, 8.39], [-2.15, 7.8, 7.66], [-2.16, 9.18, 9.88], [-4.32, 10.71, 10.05], [-4.32, 6.15, 12.21], [-2.16, 7.68, 12.12], [-2.16, 9.17, 14.32], [-4.32, 10.69, 14.32], [-4.32, 6.11, 16.48], [-2.16, 7.64, 16.48], [-2.16, 9.17, 18.64], [-4.32, 10.69, 18.64], [-4.32, 6.11, 20.8], [-2.16, 7.64, 20.8], [-2.16, 9.17, 22.96], [-4.32, 10.69, 22.96], [-4.32, 6.11, 25.11], [-2.16, 7.65, 25.13], [-2.2, 9.09, 27.39], [-4.29, 10.73, 27.29], [-4.32, 6.34, 29.02], [-2.16, 7.63, 29.55], [0.0, 0.48, 8.39], [-6.48, 7.8, 7.66], [2.17, 3.07, 9.88], [0.0, 4.6, 10.05], [0.01, 0.04, 12.21], [-6.48, 7.68, 12.12], [2.16, 3.06, 14.32], [0.0, 4.58, 14.32], [0.0, 0.0, 16.48], [-6.48, 7.64, 16.48], [2.16, 3.06, 18.64], [0.0, 4.58, 18.64], [0.0, 0.0, 20.8], [-6.48, 7.64, 20.8], [2.16, 3.06, 22.96], [0.0, 4.58, 22.96], [-8.62, 6.12, 25.11], [-6.46, 7.66, 25.12], [-6.43, 9.16, 27.32], [0.05, 4.58, 27.24], [0.03, 0.43, 29.07], [-6.39, 7.78, 29.52], [0.0, 6.59, 8.39], [-2.15, 1.69, 7.66], [-2.16, 3.07, 9.88], [-4.32, 4.6, 10.05], [0.01, 6.15, 12.21], [-2.16, 1.57, 12.12], [-2.16, 3.06, 14.32], [-4.32, 4.58, 14.32], [0.0, 6.11, 16.48], [2.16, 7.64, 16.48], [-2.16, 3.06, 18.64], [-4.32, 4.58, 18.64], [0.0, 6.11, 20.8], [-2.16, 1.53, 20.8], [-2.16, 3.06, 22.96], [-4.32, 4.58, 22.96], [0.01, 6.14, 25.1], [-2.14, 1.55, 25.13], [-2.11, 3.04, 27.36], [-4.33, 4.49, 27.21], [0.09, 6.49, 29.03], [-2.12, 1.74, 29.61], [-3.35, 5.33, 52.74], [-3.3, 5.4, 51.08], [-2.3, 6.82, 50.77], [-4.88, 6.23, 50.44], [-1.24, 8.32, 48.43], [-3.81, 7.74, 48.11], [-2.81, 9.15, 47.79], [-2.76, 9.22, 46.12], [-2.4, 6.67, 45.43], [-2.44, 6.6, 43.76], [-1.27, 8.22, 43.46], [-3.74, 7.81, 43.13], [-2.32, 6.77, 41.24], [-4.79, 6.37, 40.91], [-3.6, 7.98, 40.61], [-3.64, 7.91, 38.93], [-3.28, 5.36, 38.26], [-3.23, 5.43, 36.6], [-2.13, 6.79, 36.28], [-4.75, 6.35, 35.9], [-1.09, 8.46, 33.97], [-3.59, 7.67, 33.31], [-2.72, 9.21, 33.37], [-2.6, 9.64, 31.77], [-1.19, 8.39, 52.74], [-1.14, 8.45, 51.08], [-4.46, 3.76, 50.77], [-2.72, 9.28, 50.44], [-3.4, 5.27, 48.43], [-5.97, 4.68, 48.11], [-4.97, 6.1, 47.79], [-4.92, 6.16, 46.12], [-4.56, 3.62, 45.43], [-4.6, 3.54, 43.76], [-3.43, 5.16, 43.46], [-5.9, 4.76, 43.13], [-4.48, 3.72, 41.24], [-2.63, 9.42, 40.91], [-5.76, 4.93, 40.61], [-5.8, 4.85, 38.93], [-1.12, 8.41, 38.26], [-1.07, 8.5, 36.6], [-4.51, 3.89, 36.32], [-2.69, 9.25, 35.93], [-3.36, 5.23, 34.05], [-6.04, 4.85, 33.9], [-4.92, 6.09, 33.36], [-4.87, 5.83, 31.7], [-6.23, 7.37, 52.74], [-6.18, 7.43, 51.08], [-5.18, 8.85, 50.77], [0.88, 2.15, 50.44], [-4.12, 10.36, 48.43], [1.95, 3.66, 48.11], [2.95, 5.08, 47.79], [3.0, 5.14, 46.12], [-5.28, 8.71, 45.43], [-5.32, 8.63, 43.76], [-4.15, 10.26, 43.46], [2.02, 3.74, 43.13], [-5.2, 8.81, 41.24], [0.97, 2.29, 40.91], [2.16, 3.91, 40.61], [2.12, 3.84, 38.93], [-6.16, 7.4, 38.26], [-6.1, 7.47, 36.6], [-5.1, 8.89, 36.35], [1.03, 2.27, 35.9], [-4.19, 10.21, 34.05], [1.85, 3.82, 33.38], [3.02, 5.13, 33.38], [3.31, 5.39, 31.75], [-4.07, 10.43, 52.74], [-4.02, 10.49, 51.08], [-7.34, 5.8, 50.77], [3.04, 5.21, 50.44], [-6.28, 7.3, 48.43], [-0.21, 0.61, 48.11], [0.79, 2.02, 47.79], [0.84, 2.09, 46.12], [-7.44, 5.65, 45.43], [-7.48, 5.58, 43.76], [-6.31, 7.2, 43.46], [-0.14, 0.68, 43.13], [-7.36, 5.75, 41.24], [3.13, 5.35, 40.91], [-0.0, 0.85, 40.61], [-0.04, 0.78, 38.93], [-4.0, 10.45, 38.26], [-3.95, 10.51, 36.6], [-7.26, 5.83, 36.28], [3.07, 5.16, 35.96], [-6.08, 7.52, 33.79], [0.01, 0.52, 33.95], [0.79, 2.03, 33.46], [0.47, 2.02, 31.82], [-0.47, 3.3, 52.74], [-0.42, 3.36, 51.08], [0.58, 4.78, 50.77], [-2.0, 4.19, 50.44], [1.64, 6.29, 48.43], [-0.93, 5.7, 48.11], [0.07, 7.11, 47.79], [0.12, 7.18, 46.12], [0.48, 4.63, 45.43], [0.44, 4.56, 43.76], [1.61, 6.18, 43.46], [-0.86, 5.77, 43.13], [0.57, 4.73, 41.24], [-1.91, 4.33, 40.91], [-0.72, 5.94, 40.61], [-0.76, 5.87, 38.93], [-0.4, 3.32, 38.26], [-0.36, 3.4, 36.59], [0.56, 4.89, 36.29], [-2.02, 4.09, 36.01], [1.8, 6.43, 34.04], [-0.85, 5.75, 33.99], [0.13, 7.1, 33.43], [0.06, 6.84, 31.78], [1.69, 6.35, 52.74], [1.74, 6.41, 51.08], [-1.58, 1.72, 50.77], [0.16, 7.24, 50.44], [-0.52, 3.23, 48.43], [-3.09, 2.65, 48.11], [-2.09, 4.06, 47.79], [-2.04, 4.12, 46.12], [-1.68, 1.58, 45.43], [-1.72, 1.51, 43.76], [-0.55, 3.13, 43.46], [-3.02, 2.72, 43.13], [-1.6, 1.68, 41.24], [0.25, 7.39, 40.91], [-2.88, 2.89, 40.61], [-2.92, 2.82, 38.93], [1.76, 6.38, 38.26], [1.83, 6.45, 36.6], [-1.37, 1.68, 36.33], [0.34, 7.43, 35.93], [-0.53, 3.23, 34.13], [-3.0, 2.68, 33.21], [-2.01, 4.13, 33.35], [-1.71, 4.52, 31.75]], "largest_force_eV_per_A": 0.093}, "notes_on_the_results": {"warnings": ["The joined cell has next to no gap in r²SCAN, so the offsets depend on how the states there are filled."]}, "run_times": ["structure search with the learned potential PET-MAD and D3 (210 atoms): 852 s on 16 vCPUs (AMD EPYC).", "r²SCAN+rVV10 potentials and edges of a bulk crystal in our DFT code, 2 runs (2 to 16 atoms): 6 s each on 16 vCPUs (AMD EPYC, Intel Xeon).", "HSE06 band edges of a bulk crystal in our DFT code, 2 runs (2 to 16 atoms): 11 to 13 s each on 16 vCPUs (Intel Xeon).", "r²SCAN+rVV10 relaxation of a slab in our DFT code, 3 runs (66 to 210 atoms): 23 to 1,940 s each on 16 vCPUs (AMD EPYC, Intel Xeon).", "r²SCAN+rVV10 single point of a slab in our DFT code, 3 runs (66 to 210 atoms): 42 to 425 s each on 16 vCPUs (AMD EPYC)."]}